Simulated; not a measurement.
{"film": "amorphous In–Ga oxide (In:Ga = 2:1)", "defect": "a doubly ionised oxygen vacancy", "series": "Oxygen vacancies in whole cells of amorphous In–Ga–Zn oxides, from film to film", "method": "Plane-wave PAW DFT in our DFT code, at the one k-point (¼, ¼, ¼) and at the film's own fixed lattice. r²SCAN found the structures, with the middle of a smooth cutoff at 330 eV in the searches and then at 540 eV. HSE06, DD-PBE0 and HISS are single points at those structures, at 510 eV. DD-PBE0 has 1/ε∞ = 0.259 of exact exchange, by the film's calculated ε∞, and HISS is a double range-separated hybrid. An even number of electrons was relaxed without spin, and then tested for a lower magnetic state in r²SCAN, but not in the hybrids. \"HSE06, relaxed\" has each structure converged again in HSE06. The search alone was at the k-point (½, ½, ½). A site is named by the metals about its O in the perfect film. A vacancy's site is the O's place that is left over when all O are matched to those by the least movement. The vacancy was relaxed at every O, and again with each near O halfway into it. Further starts came from a learned potential, which relaxed nine hard shakes at every O, and annealed the 16 lowest sites for 16 ps at up to 900 K. The neutral vacancy was relaxed at every O and about the lowest ionised forms, with metals drawn together, but had no anneal of its own, which may raise the level. A neutral form counts only if it keeps its electrons, though one that gives them to the conduction band may lie lower. A minimum or a hop wasn't kept if its atoms that move over 0.5 Å (16 or more, for a neutral form) form a chain across the cell, and so join their own images. A glass can relax for good when it's disturbed. So at low or limiting minima the defect was undone and the film relaxed, and any gain of over 0.05 eV was added back there, and at each minimum that is nearer to that film than to the first. That test can miss a gain, so a low site may still owe some of its depth to one. It can also find a gain that a form hadn't taken, which puts that form too high. A vacancy's O was put back in its own place and in other holes, 24 of them for the lowest sites. Hops between those minima were then tried in rounds, the likeliest to carry the flow first, by nudged elastic bands, and each saddle was converged and relaxed down both sides. It gets the lesser of their gains, and lies no lower than either. A converged elastic band also joins its own ends, at its top, and a low one that failed to was run longer, with twice the images. A band can step over a narrow saddle or a gain, or pass through a minimum or a hop that spans the cell, and so may join its ends too low. A minimum's chain across the cell was counted from the first film. But once the search had ended, up to two refused minima of charge +2 were tested further, if they lay over 0.05 eV under the lowest and had no chain as counted from a film that had relaxed for good. Each was kept if it stayed that low after more tests for a gain, and also after allowing for its change against plain vacancies in a cell four times as large. A gain that those tests found was also added back at any kept minimum that is nearer to its film than to every earlier one. The long-range barrier is the top of the lowest way that was found from a site to its own periodic image, over the cell's lowest site, without the zero-point energy. The diffusivity D is that of one defect in equilibrium on the whole periodic network, as the mean of three axes. The search aims at the lowest way in any direction, so D is often that of one channel, which repeats from cell to cell. Rates are from harmonic transition-state theory with quantum modes and no thermal expansion, times Skodje and Truhlar's tunnelling factor for a parabolic barrier. A prefactor is one saddle's rate divided by exp(−barrier/kT), so it includes the zero-point energy, which the barrier leaves out. Every method's rate has r²SCAN's prefactor, in which any other mode within 15 cm⁻¹ of zero counts as 15. The modes are the whole cell's, at the search's settings. A site's share of the time includes its vibrations' free energy, and a rate from the lowest site counts only for that site's share. Only the sites and saddles that matter most were converged at 540 eV, and have their own hybrids and modes. The rest keep the search's energies, moved as those moved on average, though a hybrid can reorder them by a few tenths of an eV. A linear fit of ours, of the hybrids' energies to interatomic distances, then picked any further minima of charge +2 that a hybrid might put under the lowest, and up to three of those were converged too. One was passed over if it lay in another relaxed film, or if its own or a neighbour's undoing showed a gain in r²SCAN, or by that fit one of over half its depth in a hybrid. No value is the fit's. It also picked saddles to converge, where their assumed heights made a hybrid's way across seem too low or too high. A step's free energy is never taken as lower than that of either end. Where unconverged minima more than halved D in that way, the weightiest were converged too. A missed hop would make D too low, and a missed deeper site too high. A real film also has rarer and deeper sites than one cell, and other defects that trap, so fewer defects should move more slowly there. A formation energy has the Fermi level at the same method's conduction edge, with the atoms at rest, counts O from ½O₂ and H from ½H₂, and has Kumagai and Oba's correction for a charge's images, as the mean over the cell's converged structures at that charge. The level is the Fermi level at which the lowest forms that were found at the two charges tie, wherever they lie in the cell. It's counted from that edge, so one in the gap is negative. D is the vacancy's, as the net flow of O that it carries, and not a tracer's. D at the edge is for the Fermi level at the conduction edge, if the ionised vacancy freely becomes the cell's lowest neutral one, which is assumed not to move. That one's hops would raise it, and a lower neutral form would lower it. It leaves out the charge +1, and the change in vibrations between those two. In, Ga and Zn count as bonded to O within 2.65, 2.35 and 2.5 Å, and to H within 2.45, 2.2 and 2.25. A bond to O is broken or made if it passes that by 0.15 Å on both sides.", "film's_making": "The film is modelled by 8 cubic, periodic and stoichiometric cells of 180 atoms, with no surface and no hydrogen of their own. A learned potential cooled each from a melt, at 10 K/ps from 1,900 to 700 K, at no pressure. r²SCAN relaxed the cells to zero pressure, though a cube keeps a shear stress of about 1 GPa, and aged them: it put a vacancy (neutral, and +2) or a proton at each O, or a hydride beside each metal atom, relaxed, undid that and relaxed again, and kept any form that was over 0.04 eV lower with no O–O or metal–metal bond. A wider search can still find lower ones. A sputtered or ALD film isn't made so, and its structure may differ.", "known_errors": "An ionised vacancy's change fills much of so small a cell, so one cell's figures are rough. In six cells of different compositions, r²SCAN's search went on with more starts at every O, about 65% more hops and a longer anneal at 1,000 K. That found a lower way across in three, by 0.10 to 0.32 eV, and moved the barrier by 0.13 eV (root mean square; 9%) and D at 300 °C by 0.9 of a decade. In 12 cells the lowest site and the two weightiest saddles were converged again in a cell eight times as large, in r²SCAN at the lower cutoff and with no new search. The heights of 19 saddles moved by 0.27 eV (root mean square; 19% of the mean barrier), and by up to 0.8, while 5 didn't converge. None of those cells was of lowered density. A minimum that is nearer to several relaxed films than to the first takes the greatest of their gains, which may be too much. At the search's own sites every method takes r²SCAN's gain, which the lowest has in about a third of the cells. Some of a site's depth in a hybrid may be a gain of the film's that r²SCAN lacks. The remaining tests were of single hops in such films. At the full cutoff and with opposite finite differences, 12 hops' r²SCAN prefactors moved by 0.08 of a decade (root mean square; 20%), but the harmonic approximation itself wasn't tested. At the same structures, 31 r²SCAN barriers differed in VASP by 0.05 eV (root mean square; 6%). Against the RPA at the same structures, 36 barriers of defects with H were on average 12% lower in r²SCAN, and 7 to 8% in HSE06 and DD-PBE0, while HISS's scattered by 12%. For 24 of bare vacancies, the root mean square difference was 5% in HSE06 and DD-PBE0, 10% in r²SCAN and 14% in HISS.", "lab_check": "We found no measured barrier or rate that is known to be this defect's, so these values are unchecked. Models of films' anneals and transistors' drift that were built on like calculations have missed their tests against measurements.", "cell": {"name": "cell 6", "atoms": "In48 Ga24 O108", "side_Å": 13.28, "film's_density_g/cm³": 6.44, "defects_per_cm³": "4e+20"}, "search": "777 relaxations and 630 tried hops gave 538 minima and 356 saddles that were kept. Of those, 1 sites and 14 tops were converged at 540 eV and kept, which in r²SCAN at 300 °C have 100% of the defect's time and 91% of the resistance. The main ones are given.", "lowest_sites": [{"site": "O 133 (In2Ga)", "film's_change": {"furthest_move": "In by 2.05 Å", "move_over_0.5_Å": "7 In, 18 O and 1 Ga", "bonds_broken": "12 In–O and 4 Ga–O", "bonds_made": "10 In–O and 2 Ga–O"}, "share_of_the_defect's_time_in_r²SCAN": {"100 °C": "100%", "400 °C": "100%"}, "notes": ["Here or in a minimum beside it the film itself has relaxed for good, for which 0.17 eV, from the search, was added to every method's energy."]}], "lowest_way_across_in_r²SCAN": {"steps": 15, "sites": "O 136 (In3), O 121 (InGa2), O 133 (In2Ga), O 93 (Ga3), O 122 (In3Ga), O 124 (In4), O 85 (In2Ga2), O 136 (In3)"}, "limiting_steps": [{"step": "the film rearranges about the defect", "top": "a saddle", "sites": ["In3"], "O_moves_Å": 1.39, "film's_change": {"furthest_move": "O by 1.42 Å", "move_over_0.5_Å": "3 O and 1 In", "bonds_broken": "2 In–O", "bonds_made": "4 In–O and 1 Ga–O"}, "moving_O's_metals": "Ga at 1.85 Å (4 O), Ga at 2.04 Å (5 O)", "imaginary_wavenumber_cm⁻¹": 131, "over_the_lowest_site_eV": {"r²SCAN": 1.7, "HSE06": 1.56}, "prefactor_from_r²SCAN's_lowest_site_THz": {"100 °C": 8.7, "200 °C": 9.4, "300 °C": 9.9, "400 °C": 10.0}, "share_of_the_network's_resistance_in_r²SCAN": {"100 °C": "91%", "400 °C": "60%"}, "sets_the_barrier_in": ["r²SCAN"]}, {"step": "O moves into the vacancy", "top": "a saddle", "sites": ["In3", "In4"], "O_moves_Å": 1.63, "film's_change": {"furthest_move": "O by 1.63 Å", "move_over_0.5_Å": "3 O", "bonds_broken": "1 In–O and 1 Ga–O", "bonds_made": "2 In–O"}, "moving_O's_metals": "In at 1.96 Å (5 O), In at 1.98 Å (5 O)", "atoms_within_3.5_Å_of_the_moving_O_xyz": "O 0.00 0.00 0.00; In -1.53 -1.06 -0.62; In 0.79 1.06 1.46; O 2.42 -1.85 0.40; O -0.58 -2.91 -0.96; O -0.49 -1.16 -3.00; O -2.49 -1.71 1.24; O 0.42 0.03 3.24; In 0.87 -3.15 0.59; O 1.23 3.04 0.87; In -1.01 -1.42 2.96", "imaginary_wavenumber_cm⁻¹": 93, "over_the_lowest_site_eV": {"r²SCAN": 1.81, "HSE06": 1.7, "DD-PBE0": 1.72, "HSE06, relaxed": 1.7}, "prefactor_from_r²SCAN's_lowest_site_THz": {"100 °C": 16.0, "200 °C": 16.0, "300 °C": 15.0, "400 °C": 15.0}, "share_of_the_network's_resistance_in_r²SCAN": {"100 °C": "6%", "400 °C": "15%"}}, {"step": "O moves into the vacancy", "top": "a saddle", "sites": ["In2Ga", "Ga3"], "O_moves_Å": 2.66, "film's_change": {"furthest_move": "O by 2.66 Å", "move_over_0.5_Å": "4 O", "bonds_broken": "3 In–O and 1 Ga–O", "bonds_made": "4 In–O"}, "moving_O's_metals": "Ga at 1.79 Å (4 O), Ga at 2.29 Å (5 O), In at 2.33 Å (7 O), In at 2.62 Å (6 O)", "atoms_within_3.5_Å_of_the_moving_O_xyz": "O 0.00 0.00 0.00; Ga 1.35 0.52 1.04; Ga -0.30 1.36 -1.82; In -2.09 -0.96 -0.32; O -2.00 1.26 -1.08; In 0.96 -2.41 0.33; O 2.49 -0.84 0.03; O 0.67 -0.01 -2.62; O -2.16 -0.41 1.73; O -0.64 -2.53 -1.14; O 0.70 1.32 2.72; In 2.65 -0.43 -2.07; O -0.68 -2.91 1.68; O 2.83 1.64 1.08", "imaginary_wavenumber_cm⁻¹": 165, "over_the_lowest_site_eV": {"r²SCAN": 1.62, "HSE06": 1.72, "DD-PBE0": 1.75, "HISS": 1.96, "HSE06, relaxed": 1.72}, "prefactor_from_r²SCAN's_lowest_site_THz": {"100 °C": 51.0, "200 °C": 40.0, "300 °C": 35.0, "400 °C": 32.0}, "share_of_the_network's_resistance_in_r²SCAN": {"100 °C": "1%", "400 °C": "3%"}}, {"step": "the film rearranges about the defect", "top": "a saddle", "sites": ["In3Ga"], "O_moves_Å": 1.39, "film's_change": {"furthest_move": "O by 1.39 Å", "move_over_0.5_Å": "6 O", "bonds_broken": "3 In–O and 1 Ga–O", "bonds_made": "4 In–O and 3 Ga–O"}, "moving_O's_metals": "Ga at 1.89 Å (5 O), Ga at 1.95 Å (5 O), In at 2.17 Å (6 O)", "atoms_within_3.5_Å_of_the_moving_O_xyz": "O 0.00 0.00 0.00; Ga 1.51 0.91 0.69; Ga -0.04 1.05 -1.64; In -1.77 -1.25 -0.03; O 1.31 2.09 -0.80; O 2.54 -0.74 0.00; O -1.85 -0.27 -1.91; In 1.21 -2.36 0.43; O -0.32 -2.53 -1.16; O -2.03 -0.44 1.92; O 0.87 -0.11 -2.85; O 0.80 1.34 2.57; O -0.59 -2.76 1.70", "imaginary_wavenumber_cm⁻¹": 66, "over_the_lowest_site_eV": {"r²SCAN": 1.7, "HSE06": 1.64, "DD-PBE0": 1.66, "HSE06, relaxed": 1.62}, "prefactor_from_r²SCAN's_lowest_site_THz": {"100 °C": 150.0, "200 °C": 130.0, "300 °C": 120.0, "400 °C": 120.0}, "share_of_the_network's_resistance_in_r²SCAN": {"100 °C": "0%", "400 °C": "2%"}, "sets_the_barrier_in": ["HSE06", "DD-PBE0", "HSE06, relaxed"]}, {"step": "O moves into the vacancy", "top": "a saddle", "sites": ["In4", "In2Ga"], "O_moves_Å": 2.78, "film's_change": {"furthest_move": "O by 2.78 Å", "move_over_0.5_Å": "6 O, 1 In and 1 Ga", "bonds_broken": "4 In–O", "bonds_made": "7 In–O and 1 Ga–O"}, "moving_O's_metals": "Ga at 1.78 Å (4 O), In at 2.24 Å (6 O)", "atoms_within_3.5_Å_of_the_moving_O_xyz": "O 0.00 0.00 0.00; Ga 1.05 1.03 -1.01; In 0.45 -1.89 -1.11; Ga -2.17 -1.36 0.98; O 2.06 -0.48 -1.76; O -2.75 -0.03 -0.09; O -1.02 -1.12 2.44; O -1.26 -2.61 -0.03; In 0.29 0.47 2.85; O 1.52 -2.49 0.65; O 2.37 2.13 -0.32; O 0.76 1.68 -2.74", "imaginary_wavenumber_cm⁻¹": 78, "over_the_lowest_site_eV": {"HSE06": 1.75, "DD-PBE0": 1.76, "HSE06, relaxed": 1.74}, "prefactor_from_r²SCAN's_lowest_site_THz": {"100 °C": 9.2, "200 °C": 9.2, "300 °C": 9.2, "400 °C": 9.2}, "share_of_the_network's_resistance_in_r²SCAN": {"100 °C": "0%", "400 °C": "1%"}, "sets_the_barrier_in": ["HISS"]}], "long-range_barrier_eV": {"r²SCAN": 1.7, "HSE06": 1.64, "DD-PBE0": 1.67, "HISS": 1.8, "HSE06, relaxed": 1.62}, "its_range_across_methods": {"eV": 0.18, "percent_of_their_mean": 11}, "that_barrier_plus_the_lowest_site's_formation_energy_eV": {"r²SCAN": 2.97, "HSE06": 3.04, "DD-PBE0": 3.75, "HISS": 4.05, "HSE06, relaxed": 3.08}, "plainly_relaxed_vacancies_over_the_lowest_site_in_r²SCAN_eV": {"least": 0.57, "median": 1.83}, "level_(+2/0)_between_the_lowest_forms,_from_the_conduction_edge_eV": {"r²SCAN": 0.61, "HSE06": 0.46, "DD-PBE0": 0.14, "HISS": 0.25, "HSE06, relaxed": 0.43}, "diffusivity": {"100 °C": {"log10_of_D_in_cm²/s": {"r²SCAN": -24.2, "HSE06": -22.6, "DD-PBE0": -22.9, "HISS": -25.3, "HSE06, relaxed": -22.6}, "range_in_decades": 2.7, "log10_of_D_at_the_edge": "the same"}, "200 °C": {"log10_of_D_in_cm²/s": {"r²SCAN": -19.3, "HSE06": -18.1, "DD-PBE0": -18.3, "HISS": -20.1, "HSE06, relaxed": -18.1}, "range_in_decades": 2.0, "log10_of_D_at_the_edge": "the same"}, "300 °C": {"log10_of_D_in_cm²/s": {"r²SCAN": -16.1, "HSE06": -15.2, "DD-PBE0": -15.3, "HISS": -16.7, "HSE06, relaxed": -15.2}, "range_in_decades": 1.5, "log10_of_D_at_the_edge": "the same"}, "400 °C": {"log10_of_D_in_cm²/s": {"r²SCAN": -13.8, "HSE06": -13.1, "DD-PBE0": -13.2, "HISS": -14.3, "HSE06, relaxed": -13.1}, "range_in_decades": 1.2, "log10_of_D_at_the_edge": "the same"}}, "Arrhenius_fit_of_D": {"activation_energy_eV": {"r²SCAN": 1.73, "HSE06": 1.59, "DD-PBE0": 1.61, "HISS": 1.84, "HSE06, relaxed": 1.58}, "log10_of_D0_in_cm²/s": {"r²SCAN": -0.9, "HSE06": -1.2, "DD-PBE0": -1.2, "HISS": -0.5, "HSE06, relaxed": -1.2}}, "notes": ["The defect was undone at 43 minima of charge +2, and gains of up to 0.64 eV were added back at 76 of all 538. Without that, r²SCAN's barrier in the search would be 1.87 eV and not 1.70."], "run_times": ["rough r²SCAN relaxations of a search, in our DFT code, 172 runs (180 atoms): 54 to 2,124 s each on 4 vCPUs (AMD EPYC, Intel Xeon).", "rough r²SCAN searches for saddles, from guesses or nudged elastic bands, with their descents, in our DFT code, 436 runs (179 atoms): 141 to 6,648 s each on 4 vCPUs (AMD EPYC, Intel Xeon).", "rough r²SCAN nudged elastic bands with twice the images, and their saddles and descents, in our DFT code, 4 runs (179 atoms): 911 to 2,408 s each on 8 vCPUs (AMD EPYC, Intel Xeon).", "r²SCAN relaxation and single point, in our DFT code (179 atoms): 887 s on 8 vCPUs (Intel Xeon).", "single points in HSE06, DD-PBE0, HISS, with the search for lower states, in our DFT code, 15 runs (179 atoms): 40 to 64 s each on one H100.", "HSE06 relaxation and single point, in our DFT code (179 atoms): 31 s on one H100.", "the whole cell's rough r²SCAN force constants, by finite differences, in our DFT code, 15 runs (179 atoms): 141 to 184 s each on one H100.", "r²SCAN saddle search and single point, in our DFT code, 14 runs (179 atoms): 218 to 1,029 s each on 8 vCPUs (AMD EPYC, Intel Xeon).", "HSE06 saddle search and single point, in our DFT code, 14 runs (179 atoms): 29 to 44 s each on one H100.", "the molecule O₂ in each method, in our DFT code (2 atoms): 82 s on one H200."]}